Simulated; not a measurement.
{"series": "Reactions of Al(CH3)3 in the gas: exchange at Al–CH3", "what_changes": "the other molecule", "about": "These values are gathered from the members' own records, and the series may have further members that aren't given here. A pair of members is compared in the methods that have both. The methods disagree on it if two put it in opposite orders, each by more than any stated margin, and it's otherwise too close to tell if one is within that margin. Signs are counted likewise. A percentage is null where the mean size is within the margin. Agreement between methods doesn't show that they're right.", "quantities": [{"quantity": "the reaction's enthalpy at 298 K, in kJ/mol", "methods_and_checks": ["Single points in def2-TZVPD in PySCF, on ωB97X-D3(BJ) structures (or in a few cases ωB97X-V's) that the learned potential OrbMol-v2 proposed, with harmonic thermal terms. Each is one reaction of free molecules in the gas, which was listed by rule, and the pair may react faster in another way. Against measurements on small molecules, ωB97M-V missed three of our five marks. Its reaction enthalpies are off by 7 kJ/mol on average (8%) in 27 cases with no transition metal, which passed, and by 20 (24%) in 14 with one, which missed. Its 16 rates of abstraction are off threefold on average, which passed. Its 12 other rates are off twentyfold, and their changes between like cases by 106%, which missed. The worst are its only two of transition metals: Ti(NMe2)4 with NH3 is ten million times too slow, for no known reason, and Fe(CO)4 with H2, which changes spin, 20,000 times too fast. Its 20 activation energies are off by 7 kJ/mol (42%), which missed. In that order CCSD(T), which lacks that Ti case, is off by 6%, 16%, elevenfold, eightfold and 21%. Four more cases have no calculated rate. Nearly all the rates are of silanes and germanes, and none is of Mo, W, Ru, Rh or Ir, nor of an exchange between centres, a silylation, an addition to an oxo or a transfer of O."], "members": [{"member": "Al(CH3)3 + (CH3)2NNH2 → Al(CH3N(CH3)NH)(CH3)2 + CH4", "ωB97M-V": -108.3, "PW6B95-D3(BJ)": -111.7, "PBE0-D3(BJ)": -103.6, "r²SCAN-D4": -113.3}, {"member": "Al(CH3)3 + (CH3)3CNH2 → Al((CH3)3CNH)(CH3)2 + CH4", "ωB97M-V": -98.3, "PW6B95-D3(BJ)": -101.1, "PBE0-D3(BJ)": -94.7, "r²SCAN-D4": -101.1}, {"member": "Al(CH3)3 + AlH3 → AlH(CH3)2 + AlH2(CH3)", "note": "Its own record has doubts.", "ωB97M-V": -0.6, "PW6B95-D3(BJ)": -1.1, "PBE0-D3(BJ)": -1.0, "r²SCAN-D4": -1.2}, {"member": "Al(CH3)3 + AlI3 → Al(CH3)2I + Al(CH3)I2", "ωB97M-V": -31.2, "PW6B95-D3(BJ)": -28.3, "PBE0-D3(BJ)": -30.3, "r²SCAN-D4": -30.8}, {"member": "Al(CH3)3 + BH3 → AlH(CH3)2 + BH2CH3", "note": "Its own record has doubts.", "ωB97M-V": -12.3, "PW6B95-D3(BJ)": -13.9, "PBE0-D3(BJ)": -15.1, "r²SCAN-D4": -13.8}, {"member": "Al(CH3)3 + CH3C(O)OH → Al(CH3C(O)O)(CH3)2 + CH4", "ωB97M-V": -221.8, "PW6B95-D3(BJ)": -225.6, "PBE0-D3(BJ)": -215.9, "r²SCAN-D4": -227.5}, {"member": "Al(CH3)3 + CH3CH(CH3)OH → Al(CH3CH(CH3)O)(CH3)2 + CH4", "note": "Its own record has doubts.", "ωB97M-V": -146.7, "PW6B95-D3(BJ)": -148.8, "PBE0-D3(BJ)": -140.9, "r²SCAN-D4": -150.7}, {"member": "Al(CH3)3 + CH3CH2OH → Al(CH3CH2O)(CH3)2 + CH4", "note": "Its own record has doubts.", "ωB97M-V": -146.2, "PW6B95-D3(BJ)": -148.4, "PBE0-D3(BJ)": -140.6, "r²SCAN-D4": -150.5}, {"member": "Al(CH3)3 + CH3OH → Al(CH3O)(CH3)2 + CH4", "note": "Its own record has doubts.", "ωB97M-V": -145.6, "PW6B95-D3(BJ)": -147.9, "PBE0-D3(BJ)": -139.8, "r²SCAN-D4": -150.0}, {"member": "Al(CH3)3 + CH3SH → Al(CH3S)(CH3)2 + CH4", "ωB97M-V": -111.4, "PW6B95-D3(BJ)": -117.2, "PBE0-D3(BJ)": -115.6, "r²SCAN-D4": -118.0}, {"member": "Al(CH3)3 + H2O2 → Al(CH3)2(OOH) + CH4", "note": "Its own record has doubts.", "ωB97M-V": -156.8, "PW6B95-D3(BJ)": -160.9, "PBE0-D3(BJ)": -149.0, "r²SCAN-D4": -164.9}, {"member": "Al(CH3)3 + HBr → Al(CH3)2Br + CH4", "note": "Its own record has doubts.", "ωB97M-V": -172.3, "PW6B95-D3(BJ)": -176.8, "PBE0-D3(BJ)": -173.8, "r²SCAN-D4": -176.7}, {"member": "Al(CH3)3 + HCOOH → Al(HCOO)(CH3)2 + CH4", "note": "Its own record has doubts.", "ωB97M-V": -213.6, "PW6B95-D3(BJ)": -217.3, "PBE0-D3(BJ)": -207.6, "r²SCAN-D4": -219.2}, {"member": "Al(CH3)3 + HCl → Al(CH3)2Cl + CH4", "note": "Its own record has doubts.", "ωB97M-V": -173.7, "PW6B95-D3(BJ)": -177.8, "PBE0-D3(BJ)": -173.3, "r²SCAN-D4": -178.6}, {"member": "Al(CH3)3 + HI → Al(CH3)2I + CH4", "ωB97M-V": -159.1, "PW6B95-D3(BJ)": -165.1, "PBE0-D3(BJ)": -164.1, "r²SCAN-D4": -164.2}, {"member": "Al(CH3)3 + HN(CH3)2 → Al(N(CH3)2)(CH3)2 + CH4", "ωB97M-V": -100.1, "PW6B95-D3(BJ)": -102.3, "PBE0-D3(BJ)": -97.2, "r²SCAN-D4": -103.9}, {"member": "Al(CH3)3 + N2H4 → Al(NH2NH)(CH3)2 + CH4", "ωB97M-V": -102.1, "PW6B95-D3(BJ)": -105.8, "PBE0-D3(BJ)": -98.3, "r²SCAN-D4": -109.2}, {"member": "Al(CH3)3 + PH3 → Al(CH3)2(PH2) + CH4", "ωB97M-V": -46.7, "PW6B95-D3(BJ)": -54.0, "PBE0-D3(BJ)": -56.8, "r²SCAN-D4": -55.0}, {"member": "Al(CH3)3 + Si2Cl6 → Al(SiCl3)(CH3)2 + SiCl3CH3", "ωB97M-V": -36.6, "PW6B95-D3(BJ)": -36.5, "PBE0-D3(BJ)": -37.3, "r²SCAN-D4": -34.6}, {"member": "Al(CH3)3 + Si2H6 → Al(SiH3)(CH3)2 + SiH3CH3", "ωB97M-V": 1.9, "PW6B95-D3(BJ)": -0.1, "PBE0-D3(BJ)": -1.0, "r²SCAN-D4": 1.8}, {"member": "Al(CH3)3 + Si2H6 → AlH(CH3)2 + CH3SiH2SiH3", "ωB97M-V": 4.6, "PW6B95-D3(BJ)": 4.8, "PBE0-D3(BJ)": 3.9, "r²SCAN-D4": 5.9}, {"member": "Al(CH3)3 + SiH2Cl2 → Al(SiHCl2)(CH3)2 + CH4", "ωB97M-V": -1.8, "PW6B95-D3(BJ)": -13.8, "PBE0-D3(BJ)": -17.9, "r²SCAN-D4": -9.9}, {"member": "Al(CH3)3 + SiH4 → Al(SiH3)(CH3)2 + CH4", "ωB97M-V": 3.6, "PW6B95-D3(BJ)": -7.8, "PBE0-D3(BJ)": -13.1, "r²SCAN-D4": -6.5}, {"member": "Al(CH3)3 + SiHCl3 → Al(SiCl3)(CH3)2 + CH4", "ωB97M-V": -11.1, "PW6B95-D3(BJ)": -23.2, "PBE0-D3(BJ)": -26.8, "r²SCAN-D4": -18.5}], "agreement": {"margin": 4.0, "all methods": {"on_each_member's_sign": {"agree": 19, "disagree": 0, "too_close_to_tell": 5}, "on_each_pair's_order": {"agree": 254, "disagree": 1, "too_close_to_tell": 21}}, "PW6B95-D3(BJ) against ωB97M-V": {"on_each_member's_sign": {"agree": 20, "disagree": 0, "too_close_to_tell": 4}, "on_each_pair's_order": {"agree": 258, "disagree": 1, "too_close_to_tell": 17}, "mean_difference": -3.93, "mean_absolute_difference_as_percent_of_the_mean_size": 4.6, "mean_absolute_difference_in_changes_between_members_as_percent_of_their_mean_size": 4.7}, "PBE0-D3(BJ) against ωB97M-V": {"on_each_member's_sign": {"agree": 19, "disagree": 0, "too_close_to_tell": 5}, "on_each_pair's_order": {"agree": 256, "disagree": 1, "too_close_to_tell": 19}, "mean_difference": -0.983, "mean_absolute_difference_as_percent_of_the_mean_size": 5.9, "mean_absolute_difference_in_changes_between_members_as_percent_of_their_mean_size": 9.2}, "r²SCAN-D4 against ωB97M-V": {"on_each_member's_sign": {"agree": 20, "disagree": 0, "too_close_to_tell": 4}, "on_each_pair's_order": {"agree": 256, "disagree": 1, "too_close_to_tell": 19}, "mean_difference": -4.34, "mean_absolute_difference_as_percent_of_the_mean_size": 5.1, "mean_absolute_difference_in_changes_between_members_as_percent_of_their_mean_size": 4.3}}}, {"quantity": "the enthalpy of the fastest path's highest saddle over the free reactants at 298 K, in kJ/mol", "methods_and_checks": ["Single points in def2-TZVPD in PySCF, on ωB97X-D3(BJ) structures (or in a few cases ωB97X-V's) that the learned potential OrbMol-v2 proposed, with harmonic thermal terms. Each is one reaction of free molecules in the gas, which was listed by rule, and the pair may react faster in another way. Against measurements on small molecules, ωB97M-V missed three of our five marks. Its reaction enthalpies are off by 7 kJ/mol on average (8%) in 27 cases with no transition metal, which passed, and by 20 (24%) in 14 with one, which missed. Its 16 rates of abstraction are off threefold on average, which passed. Its 12 other rates are off twentyfold, and their changes between like cases by 106%, which missed. The worst are its only two of transition metals: Ti(NMe2)4 with NH3 is ten million times too slow, for no known reason, and Fe(CO)4 with H2, which changes spin, 20,000 times too fast. Its 20 activation energies are off by 7 kJ/mol (42%), which missed. In that order CCSD(T), which lacks that Ti case, is off by 6%, 16%, elevenfold, eightfold and 21%. Four more cases have no calculated rate. Nearly all the rates are of silanes and germanes, and none is of Mo, W, Ru, Rh or Ir, nor of an exchange between centres, a silylation, an addition to an oxo or a transfer of O."], "members": [{"member": "Al(CH3)3 + (CH3)2NNH2 → Al(CH3N(CH3)NH)(CH3)2 + CH4", "ωB97M-V": 10.9, "PW6B95-D3(BJ)": 10.6, "PBE0-D3(BJ)": -1.7, "r²SCAN-D4": -10.0}, {"member": "Al(CH3)3 + (CH3)3CNH2 → Al((CH3)3CNH)(CH3)2 + CH4", "ωB97M-V": 14.0, "PW6B95-D3(BJ)": 12.5, "PBE0-D3(BJ)": 0.7, "r²SCAN-D4": -5.7}, {"member": "Al(CH3)3 + CH3CH(CH3)OH → Al(CH3CH(CH3)O)(CH3)2 + CH4", "note": "Its own record has doubts.", "ωB97M-V": -24.5, "PW6B95-D3(BJ)": -23.6, "PBE0-D3(BJ)": -32.3, "r²SCAN-D4": -42.5}, {"member": "Al(CH3)3 + CH3CH2OH → Al(CH3CH2O)(CH3)2 + CH4", "note": "Its own record has doubts.", "ωB97M-V": -23.2, "PW6B95-D3(BJ)": -22.5, "PBE0-D3(BJ)": -31.1, "r²SCAN-D4": -41.5}, {"member": "Al(CH3)3 + CH3OH → Al(CH3O)(CH3)2 + CH4", "note": "Its own record has doubts.", "ωB97M-V": -21.6, "PW6B95-D3(BJ)": -20.4, "PBE0-D3(BJ)": -29.2, "r²SCAN-D4": -40.3}, {"member": "Al(CH3)3 + CH3SH → Al(CH3S)(CH3)2 + CH4", "ωB97M-V": 17.6, "PW6B95-D3(BJ)": 8.4, "PBE0-D3(BJ)": -5.2, "r²SCAN-D4": -11.3}, {"member": "Al(CH3)3 + H2O2 → Al(CH3)2(OOH) + CH4", "note": "Its own record has doubts.", "ωB97M-V": -9.9, "PW6B95-D3(BJ)": -8.8, "PBE0-D3(BJ)": -17.1, "r²SCAN-D4": -30.1}, {"member": "Al(CH3)3 + HBr → Al(CH3)2Br + CH4", "note": "Its own record has doubts.", "ωB97M-V": -2.1, "PW6B95-D3(BJ)": -8.0, "PBE0-D3(BJ)": -17.6, "r²SCAN-D4": -21.9}, {"member": "Al(CH3)3 + HCOOH → Al(HCOO)(CH3)2 + CH4", "note": "Its own record has doubts.", "ωB97M-V": -75.8, "PW6B95-D3(BJ)": -74.8, "PBE0-D3(BJ)": -84.6, "r²SCAN-D4": -95.2}, {"member": "Al(CH3)3 + HCl → Al(CH3)2Cl + CH4", "note": "Its own record has doubts.", "ωB97M-V": -3.2, "PW6B95-D3(BJ)": -7.5, "PBE0-D3(BJ)": -17.0, "r²SCAN-D4": -22.9}, {"member": "Al(CH3)3 + HI → Al(CH3)2I + CH4", "ωB97M-V": 5.9, "PW6B95-D3(BJ)": -3.6, "PBE0-D3(BJ)": -13.4, "r²SCAN-D4": -16.7}, {"member": "Al(CH3)3 + HN(CH3)2 → Al(N(CH3)2)(CH3)2 + CH4", "ωB97M-V": 9.1, "PW6B95-D3(BJ)": 8.7, "PBE0-D3(BJ)": -4.1, "r²SCAN-D4": -11.7}, {"member": "Al(CH3)3 + N2H4 → Al(NH2NH)(CH3)2 + CH4", "ωB97M-V": 16.5, "PW6B95-D3(BJ)": 15.8, "PBE0-D3(BJ)": 3.4, "r²SCAN-D4": -5.8}, {"member": "Al(CH3)3 + PH3 → Al(CH3)2(PH2) + CH4", "ωB97M-V": 91.1, "PW6B95-D3(BJ)": 77.2, "PBE0-D3(BJ)": 61.1, "r²SCAN-D4": 55.6}, {"member": "Al(CH3)3 + Si2Cl6 → Al(SiCl3)(CH3)2 + SiCl3CH3", "ωB97M-V": 83.8, "PW6B95-D3(BJ)": 73.6, "PBE0-D3(BJ)": 75.9, "r²SCAN-D4": 83.9}, {"member": "Al(CH3)3 + Si2H6 → Al(SiH3)(CH3)2 + SiH3CH3", "ωB97M-V": 127.9, "PW6B95-D3(BJ)": 111.7, "PBE0-D3(BJ)": 106.2, "r²SCAN-D4": 109.5}, {"member": "Al(CH3)3 + Si2H6 → AlH(CH3)2 + CH3SiH2SiH3", "ωB97M-V": 86.5, "PW6B95-D3(BJ)": 75.6, "PBE0-D3(BJ)": 71.2, "r²SCAN-D4": 73.8}, {"member": "Al(CH3)3 + SiH2Cl2 → Al(SiHCl2)(CH3)2 + CH4", "ωB97M-V": 128.7, "PW6B95-D3(BJ)": 113.2, "PBE0-D3(BJ)": 96.3, "r²SCAN-D4": 96.0}, {"member": "Al(CH3)3 + SiH4 → Al(SiH3)(CH3)2 + CH4", "ωB97M-V": 135.3, "PW6B95-D3(BJ)": 119.9, "PBE0-D3(BJ)": 102.7, "r²SCAN-D4": 100.8}, {"member": "Al(CH3)3 + SiHCl3 → Al(SiCl3)(CH3)2 + CH4", "ωB97M-V": 120.6, "PW6B95-D3(BJ)": 105.3, "PBE0-D3(BJ)": 89.3, "r²SCAN-D4": 89.7}], "agreement": {"margin": 4.0, "all methods": {"on_each_member's_sign": {"agree": 12, "disagree": 6, "too_close_to_tell": 2}, "on_each_pair's_order": {"agree": 168, "disagree": 3, "too_close_to_tell": 19}}, "PW6B95-D3(BJ) against ωB97M-V": {"on_each_member's_sign": {"agree": 17, "disagree": 0, "too_close_to_tell": 3}, "on_each_pair's_order": {"agree": 170, "disagree": 0, "too_close_to_tell": 20}, "mean_difference": -6.21, "mean_absolute_difference_as_percent_of_the_mean_size": 13.3, "mean_absolute_difference_in_changes_between_members_as_percent_of_their_mean_size": 11.0}, "PBE0-D3(BJ) against ωB97M-V": {"on_each_member's_sign": {"agree": 12, "disagree": 3, "too_close_to_tell": 5}, "on_each_pair's_order": {"agree": 169, "disagree": 2, "too_close_to_tell": 19}, "mean_difference": -16.7, "mean_absolute_difference_as_percent_of_the_mean_size": 33.1, "mean_absolute_difference_in_changes_between_members_as_percent_of_their_mean_size": 14.2}, "r²SCAN-D4 against ωB97M-V": {"on_each_member's_sign": {"agree": 12, "disagree": 6, "too_close_to_tell": 2}, "on_each_pair's_order": {"agree": 173, "disagree": 3, "too_close_to_tell": 14}, "mean_difference": -21.7, "mean_absolute_difference_as_percent_of_the_mean_size": 43.1, "mean_absolute_difference_in_changes_between_members_as_percent_of_their_mean_size": 12.1}}}]}